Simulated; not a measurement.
{"material": "I4₁/amd HfSiO₄(100) on Immm Sr₂PdO₃(101)", "family": "junctions of semiconductors and insulators", "design": {"substrate": "Sr2PdO3", "film": "HfSiO4", "fit": 1}, "method": "One abrupt interface between two stoichiometric slabs in vacuum, at 0 K, with the film strained to the substrate. Indices are on the axes of each space group's standard setting. Each crystal was relaxed beforehand in r²SCAN+rVV10 in VASP. The learned potential PET-MAD ranked its faces and endings, and with D3 chose the arrangement, and but for magnetic metals and some other magnets set the film's thinning and inner displacements and each slab's far face, which DFT holds as they are. r²SCAN+rVV10 in our DFT code (PAW, 480 eV, dipole correction) relaxed up to 6 Å on each side of the interface, and the same atoms of each slab alone, for up to three pairs of endings. The values are those of the pair with the highest work of separation less the cost of its two cuts, which is the potential's less what the bare slabs gain in DFT. Band edges are those of the unstrained bulk crystals in HSE06, plus any spin–orbit shift from r²SCAN in VASP, lined up by the atoms' potentials in each slab's middle, and followed to the interface along any field there.", "check_against_measurements": {"summary": "The valence offsets were compared with published measurements on 103 pairs, whatever face was measured, and the conduction offsets on 40, many of them derived from measured gaps. They were 0.91 and 0.93 eV off (root mean square). Half of the valence offsets were within 0.38 eV, but 19 missed by over 1 eV, and the worst by 3.9 eV. Sorted afterwards, those with a face that is said to be made neutral by a partly filled plane, or with a warning of a field, did no better than predicting no change, and those with a gap of over 6 eV were about 1.2 eV off. The work and the dipole are unchecked. About a fifth of the library was added after this comparison: most of its magnets, ordered alloys and semimetals, every crystal of over 24 atoms, and those with Pr, Nd or a noble gas.", "properties": {"valence offset": {"bar": "missed, with a mean error in a change of 0.92 eV, against a bar of 0.35 and 1.76 for predicting no change", "least_change_taken_as_resolved": "0.95 eV"}, "conduction offset": {"bar": "missed, with a mean error in a change of 0.70 eV, against a bar of 0.35 and 1.42 for predicting no change", "least_change_taken_as_resolved": "0.95 eV"}}}, "known_limit": "Our DFT code often warns that a k-mesh, which is shifted off Γ, lacks the crystal's symmetry. For 107 bulk crystals with that warning, the HSE06 gaps were within 0.1 eV of VASP's. Its effect on the slabs is untested.", "warnings": ["Nothing tests how far the two crystals would react in time, or whether this interface could be grown. Other faces, endings or oxygen contents can give very different values."], "caution": "Some of these results are doubtful; see the notes after them.", "substrate": {"formula": "Sr2PdO3", "space_group": "Immm", "lattice_lengths_A": [3.518, 3.992, 12.779], "face": "(101)", "cells_in_the_ending": 1, "outer_planes_before_relaxing": "Sr, O at 0.7 Å, PdO at 1.2 Å, O at 1.7 Å", "on_the_relaxed_bare_face": "each element's outermost atom lies at a depth of 0.0 Å for Sr, 0.6 Å for O and 0.9 Å for Pd", "hse06_gap_eV": 2.03, "r2scan_rvv10_gap_without_spin_orbit_coupling_eV": 0.57, "spin_orbit_coupling_included": true, "bare_ionisation_energy_eV": 3.23, "bare_electron_affinity_eV": 1.2}, "film": {"formula": "HfSiO4", "space_group": "I4_1/amd", "lattice_lengths_A": [6.557, 6.557, 5.963], "face": "(100)", "cells_in_the_ending": 1, "outer_planes_before_relaxing": "O₂, Hf₂Si₂O₄ at 1.2 Å, O₂ at 2.4 Å", "on_the_relaxed_bare_face": "each element's outermost atom lies at a depth of 0.0 Å for O, 1.0 Å for Si and 1.2 Å for Hf", "note": "The lattice lengths are the unstrained crystal's, and the bare levels the strained film's.", "hse06_gap_eV": 7.29, "r2scan_rvv10_gap_without_spin_orbit_coupling_eV": 6.06, "spin_orbit_coupling_included": true, "bare_ionisation_energy_eV": 9.13, "bare_electron_affinity_eV": 1.84}, "fit": "2 cells of HfSiO₄(100) on 3 of Sr₂PdO₃(101), with [011] along [1-3-1], in 79.4 Å² and 270 atoms; the film is strained by +1.1% and +0.4% in the plane and −0.2% along its normal", "values": {"valence_offset_eV": -3.01, "conduction_offset_eV": 2.25, "work_of_separation_J_per_m2": 0.81, "shortest_distance_across_A": 1.92, "interface_dipole_eV": 2.88, "alignment": "straddling (type I), with the lower conduction edge in Sr₂PdO₃ and the higher valence edge in Sr₂PdO₃"}, "standard_errors": {}, "definitions": {"valence_offset_eV": "The film's valence edge less the substrate's.", "conduction_offset_eV": "The film's conduction edge less the substrate's.", "work_of_separation_J_per_m2": "The energy to part the interface into two relaxed slabs, with the film still strained.", "shortest_distance_across_A": "The shortest distance between an atom of the substrate and one of the film.", "interface_dipole_eV": "How far joining raises the film's levels against the substrate's, from where a common vacuum level puts them."}, "search": ["the learned potential PET-MAD, with D3's dispersion, relaxed 32 placings, and has a work of separation of 0.84 J/m² for this one", "Sr₂PdO₃ ends, before relaxing and in one cell of its face, in Sr, O at 0.7 Å, PdO at 1.2 Å, O at 1.7 Å", "HfSiO₄ ends, before relaxing and in one cell of its face, in O₂, Hf₂Si₂O₄ at 1.2 Å, O₂ at 2.4 Å"], "other_endings": [], "bonding": "shortest distance across 1.92 Å (Hf–O, the film's atom first); contacts within 1.17 times their covalent radii and 0.7 Å of both atoms' shortest: Hf–O 1.3 per nm² at 1.92 Å, O–Sr 7.6 per nm² at 2.47–2.96 Å", "structure": {"cell_A": [[5.989, 6.627, 0.0], [-5.989, 6.627, 0.0], [0.0, 0.0, 57.6]], "symbols": "Sr O Pd O O Sr Sr O Pd O O Sr Sr O Pd O O Sr Sr O Pd O O Sr Sr O Pd O O Sr Sr O Pd O O Sr Sr O Pd O O Sr Sr O Pd O O Sr Sr O Pd O O Sr Sr O Pd O O Sr Sr O Pd O O Sr Sr O Pd O O Sr Sr O Pd O O Sr Sr O Pd O O Sr Sr O Pd O O Sr Sr O Pd O O Sr Sr O Pd O O Sr Sr O Pd O O Sr Sr O Pd O O Sr Sr O Pd O O Sr Sr O Pd O O Sr O O Hf Hf Si Si O O O O O O O O Hf Hf Si Si O O O O O O O O Hf Hf Si Si O O O O O O O O Hf Hf Si Si O O O O O O O O Hf Hf Si Si O O O O O O O O Hf Hf Si Si O O O O O O O O Hf Hf Si Si O O O O O O O O Hf Hf Si Si O O O O O O O O Hf Hf Si Si O O O O O O O O Hf Hf Si Si O O O O O O O O Hf Hf Si Si O O O O O O O O Hf Hf Si Si O O O O O O", "substrate_atoms": 126, "positions_from_the_learned_potential_A": [[2.0, 7.93, 7.29], [2.0, 10.19, 7.91], [-3.99, 5.55, 8.19], [0.0, 12.38, 8.39], [0.0, 7.63, 8.65], [0.0, 10.05, 9.43], [2.0, 6.95, 10.54], [2.0, 9.31, 11.21], [-3.99, 4.64, 11.76], [0.0, 11.35, 11.64], [-0.0, 6.65, 12.23], [-0.0, 9.02, 12.88], [0.0, 12.64, 13.88], [2.0, 8.39, 14.54], [2.0, 10.36, 15.08], [0.0, 10.36, 15.08], [-3.99, 5.71, 15.62], [-0.0, 8.08, 16.28], [0.0, 11.71, 17.27], [2.0, 7.45, 17.93], [2.0, 9.43, 18.47], [0.0, 9.43, 18.47], [-3.99, 4.78, 19.02], [-0.0, 7.15, 19.67], [0.0, 10.77, 20.67], [-0.0, 13.15, 21.32], [2.0, 8.5, 21.86], [-0.0, 8.5, 21.86], [2.0, 10.47, 22.41], [-3.99, 6.22, 23.06], [0.0, 9.84, 24.06], [0.0, 12.23, 24.72], [2.0, 7.61, 25.21], [-0.0, 7.51, 25.25], [2.0, 9.56, 25.7], [-3.99, 5.27, 26.43], [-0.01, 8.89, 27.5], [-0.01, 11.26, 28.36], [-1.99, 6.72, 28.68], [0.01, 6.51, 28.6], [2.0, 8.69, 28.84], [-3.89, 4.32, 29.68], [-1.99, 7.93, 7.29], [-1.99, 10.19, 7.91], [3.99, 5.55, 8.19], [2.0, 5.75, 8.39], [-3.99, 7.63, 8.65], [2.0, 3.42, 9.43], [-2.0, 6.95, 10.54], [-1.99, 9.31, 11.21], [3.99, 4.64, 11.76], [2.0, 4.73, 11.64], [-3.99, 6.65, 12.23], [2.0, 2.39, 12.88], [2.0, 6.01, 13.88], [-2.0, 8.39, 14.54], [-2.0, 10.36, 15.08], [2.0, 3.74, 15.08], [3.99, 5.71, 15.62], [-3.99, 8.08, 16.28], [2.0, 5.08, 17.27], [-2.0, 7.45, 17.93], [-2.0, 9.43, 18.47], [2.0, 2.8, 18.47], [3.99, 4.78, 19.02], [-3.99, 7.15, 19.67], [2.0, 4.15, 20.67], [2.0, 6.52, 21.32], [-2.0, 8.5, 21.86], [-3.99, 8.5, 21.86], [-2.0, 10.47, 22.41], [3.99, 6.22, 23.06], [2.0, 3.21, 24.06], [1.99, 5.6, 24.71], [-2.0, 7.6, 25.21], [-3.99, 7.49, 25.26], [-2.01, 9.56, 25.71], [3.98, 5.28, 26.42], [1.97, 2.2, 27.52], [1.96, 4.63, 28.21], [-0.01, 0.05, 28.84], [-4.0, 6.53, 28.52], [-1.99, 8.68, 28.92], [3.87, 4.29, 29.68], [0.0, 1.31, 7.29], [0.01, 3.56, 7.91], [0.0, 5.55, 8.19], [-2.0, 5.75, 8.39], [3.99, 7.63, 8.65], [-1.99, 3.42, 9.43], [0.0, 0.32, 10.54], [0.0, 2.68, 11.21], [0.0, 4.64, 11.76], [-2.0, 4.73, 11.64], [3.99, 6.65, 12.23], [-2.0, 2.39, 12.88], [-2.0, 6.01, 13.88], [-0.0, 1.76, 14.54], [-0.0, 3.74, 15.08], [-2.0, 3.74, 15.08], [-0.0, 5.71, 15.62], [3.99, 8.08, 16.28], [-2.0, 5.08, 17.27], [-0.0, 0.83, 17.93], [-0.0, 2.8, 18.47], [-2.0, 2.8, 18.47], [-0.0, 4.78, 19.02], [3.99, 7.15, 19.67], [-2.0, 4.15, 20.67], [-2.0, 6.52, 21.32], [-0.0, 1.87, 21.86], [3.99, 8.5, 21.86], [-0.0, 3.84, 22.41], [-0.0, 6.22, 23.06], [-2.0, 3.21, 24.06], [-1.99, 5.6, 24.71], [0.0, 0.97, 25.22], [3.99, 7.5, 25.23], [0.0, 2.92, 25.75], [-0.0, 5.3, 26.43], [-1.95, 2.22, 27.51], [-1.94, 4.63, 28.24], [2.0, 6.73, 28.65], [4.0, 6.52, 28.48], [-0.01, 2.04, 29.16], [0.05, 4.32, 29.66], [0.3, 9.31, 50.31], [-0.68, 6.0, 50.31], [3.63, 6.0, 49.08], [1.98, 9.31, 49.08], [-0.91, 2.68, 49.26], [0.53, 6.0, 49.26], [3.93, 8.12, 49.26], [1.67, 7.19, 49.26], [-2.05, 3.88, 49.26], [-4.31, 4.81, 49.26], [-0.46, 6.0, 47.91], [0.08, 9.31, 47.91], [-2.83, 6.0, 47.07], [2.45, 9.31, 47.07], [0.54, 9.31, 45.87], [-0.92, 6.0, 45.87], [-3.94, 6.0, 45.86], [3.56, 9.31, 45.86], [0.99, 11.4, 45.86], [-1.37, 3.91, 45.86], [0.99, 7.22, 45.86], [4.62, 8.09, 45.86], [2.49, 9.31, 44.64], [-2.87, 6.0, 44.64], [0.13, 9.32, 43.81], [-0.51, 12.62, 43.81], [-2.43, 6.0, 42.59], [2.05, 9.31, 42.59], [-0.95, 2.69, 42.59], [-5.42, 6.0, 42.59], [3.98, 8.08, 42.59], [1.62, 7.23, 42.59], [-2.01, 3.91, 42.59], [1.63, 11.4, 42.59], [-0.51, 6.0, 41.37], [0.13, 9.31, 41.37], [-2.87, 6.0, 40.54], [2.49, 9.31, 40.54], [0.56, 9.31, 39.32], [-0.94, 6.0, 39.32], [-3.94, 6.0, 39.32], [-2.43, 2.69, 39.32], [0.99, 11.4, 39.32], [-1.37, 3.92, 39.32], [0.99, 7.23, 39.32], [4.62, 8.08, 39.32], [2.49, 9.31, 38.1], [-2.87, 6.0, 38.1], [0.13, 9.32, 37.27], [-0.51, 12.62, 37.27], [-2.45, 6.0, 36.09], [2.07, 9.32, 36.09], [-0.94, 2.69, 36.06], [0.56, 12.62, 36.06], [3.99, 8.08, 36.02], [1.63, 7.23, 36.02], [-2.01, 3.91, 36.04], [1.63, 11.4, 36.04], [-0.52, 5.97, 34.83], [0.14, 9.34, 34.84], [-2.89, 5.98, 33.99], [2.53, 9.34, 34.01], [0.63, 9.29, 32.87], [4.99, 6.02, 32.84], [2.08, 6.0, 32.64], [3.54, 9.31, 32.7], [0.93, 11.44, 32.58], [-1.3, 3.86, 32.57], [0.96, 7.21, 32.69], [4.65, 8.1, 32.72], [2.34, 9.35, 31.63], [3.29, 5.97, 31.57], [0.3, 2.69, 50.31], [5.31, 6.0, 50.31], [-2.36, 6.0, 49.08], [1.98, 2.68, 49.08], [-0.91, 9.31, 49.26], [0.53, 12.63, 49.26], [-2.06, 8.12, 49.26], [-4.32, 7.19, 49.26], [-2.05, 10.5, 49.26], [1.67, 4.81, 49.26], [-0.46, 12.63, 47.91], [0.08, 2.68, 47.91], [3.16, 6.0, 47.07], [-3.54, 9.31, 47.07], [0.54, 2.69, 45.87], [5.07, 6.0, 45.87], [2.05, 6.0, 45.86], [-2.43, 9.31, 45.86], [0.99, 4.77, 45.86], [-1.37, 10.54, 45.86], [-5.0, 7.22, 45.86], [-1.37, 8.09, 45.86], [-3.5, 9.31, 44.64], [3.12, 6.0, 44.64], [0.13, 2.69, 43.81], [-0.51, 6.0, 43.81], [3.56, 6.0, 42.59], [2.05, 2.69, 42.59], [-0.95, 9.31, 42.59], [0.57, 6.0, 42.59], [-2.0, 8.08, 42.59], [-4.37, 7.23, 42.59], [-2.01, 10.54, 42.59], [1.63, 4.77, 42.59], [-0.51, 12.63, 41.37], [0.13, 2.69, 41.37], [3.12, 6.0, 40.54], [-3.5, 9.31, 40.54], [0.56, 2.69, 39.32], [5.04, 6.0, 39.32], [2.05, 6.0, 39.32], [-2.43, 9.31, 39.32], [0.99, 4.77, 39.32], [-1.37, 10.55, 39.32], [-5.0, 7.23, 39.32], [-1.37, 8.08, 39.32], [-3.5, 9.31, 38.1], [3.12, 6.0, 38.1], [0.13, 2.69, 37.27], [-0.51, 6.0, 37.27], [3.53, 6.0, 36.08], [2.07, 2.69, 36.08], [-0.95, 9.31, 36.07], [0.57, 6.0, 36.07], [-2.01, 8.08, 36.02], [-4.37, 7.23, 36.02], [-2.02, 10.53, 36.04], [1.63, 4.77, 36.04], [-0.53, 12.6, 34.83], [0.15, 2.72, 34.83], [3.08, 5.96, 33.96], [-3.47, 9.34, 33.97], [0.63, 2.66, 32.84], [-1.02, 6.03, 32.86], [-3.91, 6.0, 32.69], [-2.47, 9.31, 32.66], [0.9, 4.84, 32.48], [-1.3, 10.49, 32.54], [-5.02, 7.21, 32.71], [-1.35, 8.1, 32.69], [2.34, 2.77, 31.57], [-2.73, 5.93, 31.59]], "relaxed_positions_A": [[2.0, 7.93, 7.29], [2.0, 10.19, 7.91], [-3.99, 5.55, 8.19], [0.0, 12.38, 8.39], [0.0, 7.63, 8.65], [0.0, 10.05, 9.43], [2.0, 6.95, 10.54], [2.0, 9.31, 11.21], [-3.99, 4.64, 11.76], [0.0, 11.35, 11.64], [0.0, 6.65, 12.23], [0.0, 9.02, 12.88], [0.0, 12.64, 13.88], [2.0, 8.39, 14.54], [2.0, 10.36, 15.08], [0.0, 10.36, 15.08], [-3.99, 5.71, 15.62], [0.0, 8.08, 16.28], [0.0, 11.71, 17.27], [2.0, 7.45, 17.93], [2.0, 9.43, 18.47], [0.0, 9.43, 18.47], [-3.99, 4.78, 19.02], [0.0, 7.15, 19.67], [0.0, 10.77, 20.67], [0.0, 13.15, 21.32], [2.0, 8.5, 21.86], [0.0, 8.5, 21.86], [2.0, 10.47, 22.41], [-3.99, 6.22, 23.06], [0.0, 9.84, 24.06], [0.0, 12.21, 24.78], [2.0, 7.58, 25.27], [0.0, 7.58, 25.14], [2.02, 9.57, 25.74], [-3.98, 5.31, 26.47], [0.0, 8.9, 27.46], [-0.01, 11.4, 28.38], [-1.99, 6.7, 28.69], [0.01, 6.6, 28.39], [1.98, 8.72, 28.81], [-3.89, 4.27, 29.74], [-1.99, 7.93, 7.29], [-1.99, 10.19, 7.91], [3.99, 5.55, 8.19], [2.0, 5.75, 8.39], [-3.99, 7.63, 8.65], [2.0, 3.42, 9.43], [-2.0, 6.95, 10.54], [-1.99, 9.31, 11.21], [3.99, 4.64, 11.76], [2.0, 4.73, 11.64], [-3.99, 6.65, 12.23], [2.0, 2.39, 12.88], [2.0, 6.01, 13.88], [-2.0, 8.39, 14.54], [-2.0, 10.36, 15.08], [2.0, 3.74, 15.08], [3.99, 5.71, 15.62], [-3.99, 8.08, 16.28], [2.0, 5.08, 17.27], [-2.0, 7.45, 17.93], [-2.0, 9.43, 18.47], [2.0, 2.8, 18.47], [3.99, 4.78, 19.02], [-3.99, 7.15, 19.67], [2.0, 4.15, 20.67], [2.0, 6.52, 21.32], [-2.0, 8.5, 21.86], [-3.99, 8.5, 21.86], [-2.0, 10.47, 22.41], [3.99, 6.22, 23.06], [2.0, 3.21, 24.06], [2.0, 5.59, 24.74], [-1.99, 7.58, 25.28], [-3.99, 7.55, 25.2], [-2.02, 9.57, 25.76], [3.98, 5.31, 26.46], [2.08, 2.22, 27.47], [1.97, 4.61, 28.23], [-0.01, 0.03, 29.14], [-4.02, 6.61, 28.57], [-1.95, 8.68, 28.89], [3.86, 4.22, 29.73], [0.0, 1.31, 7.29], [0.01, 3.56, 7.91], [0.0, 5.55, 8.19], [-2.0, 5.75, 8.39], [3.99, 7.63, 8.65], [-1.99, 3.42, 9.43], [0.0, 0.32, 10.54], [0.0, 2.68, 11.21], [0.0, 4.64, 11.76], [-2.0, 4.73, 11.64], [3.99, 6.65, 12.23], [-2.0, 2.39, 12.88], [-2.0, 6.01, 13.88], [0.0, 1.76, 14.54], [0.0, 3.74, 15.08], [-2.0, 3.74, 15.08], [0.0, 5.71, 15.62], [3.99, 8.08, 16.28], [-2.0, 5.08, 17.27], [0.0, 0.83, 17.93], [0.0, 2.8, 18.47], [-2.0, 2.8, 18.47], [0.0, 4.78, 19.02], [3.99, 7.15, 19.67], [-2.0, 4.15, 20.67], [-2.0, 6.52, 21.32], [0.0, 1.87, 21.86], [3.99, 8.5, 21.86], [0.0, 3.84, 22.41], [0.0, 6.22, 23.06], [-2.0, 3.21, 24.06], [-1.99, 5.59, 24.75], [0.0, 0.93, 25.32], [4.0, 7.56, 25.19], [0.01, 2.89, 25.89], [0.01, 5.3, 26.37], [-2.06, 2.24, 27.45], [-1.96, 4.6, 28.25], [2.01, 6.72, 28.68], [4.03, 6.62, 28.54], [-0.0, 2.13, 30.41], [0.03, 4.53, 29.65], [0.25, 9.1, 50.27], [-0.74, 5.78, 50.27], [3.58, 5.78, 49.04], [1.92, 9.1, 49.04], [-0.97, 2.47, 49.21], [0.48, 5.78, 49.21], [3.88, 7.9, 49.22], [1.62, 6.98, 49.22], [-2.11, 3.66, 49.22], [-4.37, 4.59, 49.22], [-0.51, 5.78, 47.87], [0.03, 9.1, 47.87], [-2.88, 5.78, 47.02], [2.4, 9.1, 47.02], [0.49, 9.1, 45.83], [-0.97, 5.78, 45.83], [-3.99, 5.78, 45.82], [3.5, 9.1, 45.82], [0.93, 11.19, 45.82], [-1.42, 3.69, 45.82], [0.93, 7.01, 45.82], [4.57, 7.87, 45.82], [2.43, 9.1, 44.6], [-2.92, 5.78, 44.6], [0.07, 9.1, 43.76], [-0.56, 12.41, 43.76], [-2.48, 5.78, 42.55], [2.0, 9.1, 42.55], [-1.0, 2.47, 42.55], [-5.47, 5.78, 42.55], [3.93, 7.87, 42.55], [1.57, 7.02, 42.55], [-2.06, 3.7, 42.55], [1.57, 11.18, 42.54], [-0.56, 5.78, 41.33], [0.08, 9.1, 41.33], [-2.92, 5.79, 40.49], [2.44, 9.09, 40.49], [0.51, 9.1, 39.28], [-1.0, 5.78, 39.28], [-3.99, 5.78, 39.28], [-2.48, 2.47, 39.28], [0.94, 11.18, 39.28], [-1.42, 3.7, 39.28], [0.94, 7.01, 39.27], [4.57, 7.87, 39.27], [2.43, 9.1, 38.06], [-2.92, 5.78, 38.06], [0.07, 9.1, 37.22], [-0.56, 12.41, 37.22], [-2.5, 5.78, 36.03], [2.03, 9.1, 36.03], [-0.96, 2.47, 35.95], [0.52, 12.41, 36.02], [3.94, 7.87, 35.98], [1.58, 7.02, 35.99], [-2.05, 3.69, 36.0], [1.58, 11.18, 36.01], [-0.56, 5.75, 34.8], [0.1, 9.12, 34.81], [-2.94, 5.8, 33.97], [2.46, 9.14, 33.98], [0.58, 9.09, 32.83], [4.97, 5.83, 32.81], [2.03, 5.77, 32.61], [3.47, 9.1, 32.68], [0.92, 11.25, 32.56], [-1.41, 3.69, 32.56], [0.93, 6.99, 32.71], [4.52, 7.85, 32.73], [2.26, 9.15, 31.6], [3.25, 5.77, 31.55], [0.25, 2.47, 50.27], [5.25, 5.78, 50.27], [-2.41, 5.78, 49.04], [1.92, 2.47, 49.04], [-0.97, 9.09, 49.21], [0.48, 12.41, 49.21], [-2.11, 7.9, 49.22], [-4.37, 6.98, 49.22], [-2.11, 10.29, 49.22], [1.62, 4.59, 49.22], [-0.51, 12.41, 47.87], [0.03, 2.47, 47.87], [3.11, 5.78, 47.02], [-3.59, 9.1, 47.02], [0.49, 2.47, 45.83], [5.01, 5.78, 45.83], [2.0, 5.78, 45.82], [-2.49, 9.1, 45.82], [0.93, 4.56, 45.82], [-1.42, 10.32, 45.82], [-5.05, 7.01, 45.82], [-1.42, 7.87, 45.82], [-3.56, 9.1, 44.6], [3.07, 5.78, 44.6], [0.07, 2.47, 43.76], [-0.56, 5.78, 43.76], [3.51, 5.78, 42.55], [2.0, 2.47, 42.55], [-1.0, 9.1, 42.55], [0.52, 5.78, 42.55], [-2.06, 7.87, 42.55], [-4.42, 7.02, 42.55], [-2.06, 10.33, 42.55], [1.57, 4.55, 42.54], [-0.56, 12.41, 41.33], [0.08, 2.47, 41.33], [3.07, 5.79, 40.49], [-3.55, 9.09, 40.49], [0.51, 2.47, 39.28], [4.99, 5.78, 39.28], [2.0, 5.78, 39.28], [-2.48, 9.1, 39.28], [0.94, 4.55, 39.28], [-1.42, 10.33, 39.28], [-5.05, 7.01, 39.27], [-1.42, 7.87, 39.27], [-3.56, 9.1, 38.06], [3.07, 5.78, 38.06], [0.07, 2.47, 37.22], [-0.56, 5.78, 37.22], [3.49, 5.77, 36.01], [1.99, 2.47, 35.94], [-1.01, 9.1, 36.02], [0.53, 5.78, 36.02], [-2.04, 7.85, 36.01], [-4.4, 7.0, 36.0], [-2.05, 10.33, 36.03], [1.59, 4.57, 36.03], [-0.58, 12.38, 34.8], [0.13, 2.49, 34.75], [3.01, 5.68, 33.94], [-3.37, 9.12, 33.98], [0.49, 2.39, 32.25], [-1.04, 5.8, 32.84], [-3.94, 5.82, 32.67], [-2.45, 9.12, 32.66], [0.83, 4.65, 32.31], [-1.28, 10.3, 32.51], [-5.07, 7.0, 32.66], [-1.33, 7.9, 32.64], [2.45, 2.61, 31.49], [-2.76, 5.78, 31.57]], "largest_force_eV_per_A": 0.094}, "notes_on_the_results": {"warnings": ["The joined cell has rearranged, moving an atom of O in Sr₂PdO₃ by 1.2 Å, and another search could end elsewhere."]}, "run_times": ["structure search with the learned potential PET-MAD and D3 (270 atoms): 555 s on 16 vCPUs (AMD EPYC).", "r²SCAN+rVV10 potentials and edges of a bulk crystal in our DFT code, 2 runs (6 to 12 atoms): 5 to 7 s each on 16 vCPUs (AMD EPYC).", "HSE06 band edges of a bulk crystal in our DFT code, 2 runs (6 to 12 atoms): 12 to 29 s each on 16 vCPUs (AMD EPYC, Intel Xeon).", "r²SCAN+rVV10 relaxation of a slab in our DFT code, 3 runs (126 to 270 atoms): 70 to 2,054 s each on 16 vCPUs (AMD EPYC).", "r²SCAN+rVV10 single point of a slab in our DFT code (270 atoms): 657 s on 60 vCPUs (Intel Xeon).", "r²SCAN+rVV10 single point of a slab in our DFT code, 2 runs (126 to 144 atoms): 123 to 146 s each on 16 vCPUs (AMD EPYC)."]}